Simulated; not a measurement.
{"property": "segregation of a dopant, solute or vacancy to a planar fault", "host": "Si", "host_structure": "diamond-cubic", "fault": "intrinsic stacking fault on (1 1 1)", "guest": "interstitial Cr, at a charge of +1", "series": ["Interstitials at the intrinsic stacking fault on (1 1 1) in diamond-cubic Si"], "definition": "A segregation energy is that of the cell with the guest at a site, less that with it at the reference, 11.4 Å from the fault's middle. A negative one means that the fault binds the guest. The cell has a uniform background of opposite charge, and no free carriers. The record is for this charge alone, which needn't be the stable one.", "method": "r²SCAN, with plane waves and PAW, in a fixed periodic cell of 192 sites, in which the faults lie 25 Å apart and the guest 13.3 Å from its images. The learned potential PET-MAD, which knows no charge, relaxed 17 starts, in the empty spheres and bonds near the fault and far from it. r²SCAN relaxed every atom from 11 starts, among them the potential's lowest forms, shaken and without symmetry. The plane waves faded out smoothly about a cutoff of 480 eV, with Gaussian smearing of 0.01 eV, and energies are taken to zero width. The k-mesh was 2×2×1, shifted off Γ. The DFT code's search for lower electronic states ran on each final structure, and included magnetic ones. HSE06 and PBEsol repeated the main sites as single points on r²SCAN's structures, at 390 and 390 eV. The structures were scaled by 0.998 for PBEsol, which brings the pure host to that functional's own volume. There is no spin–orbit coupling, and no vibration or temperature. Neighbours are listed out to 2.88 Å, or to 1.22 times the nearest one's distance if that is more.", "known_errors": "No segregation energy has been checked against a measurement. Wider or longer cells moved ten guests' energies by 0.003 eV (3%) on average, and at most by 0.019. A search with about three times the starts, and harder shakes, changed one of 32 cases drawn at random by over 0.01 eV: an interstitial H, by 0.08. None of those guests had a lone pair.", "segregation_energy_on_the_lowest_site_found_in_the_fault's_own_layers_eV": {"r2SCAN": 0.002, "HSE06": -0.088, "PBEsol": 0.107}, "agreement": "The methods disagree on the sign. They span 0.195, or 297% of their mean size.", "lowest_site_near_the_fault": {"height_ang": 4.34, "segregation_energy_eV": {"r2SCAN": -0.01, "HSE06": -0.009, "PBEsol": -0.008}}, "sites": [{"height_ang": -1.58, "segregation_energy_eV": {"r2SCAN": 0.433}, "r2SCAN": {"neighbours_ang": "2 Si at 2.306, 3 Si at 2.542, 3 Si at 2.546", "bader_charge_e": 0.62, "moment_muB": 3.28, "gap_on_a_mesh_that_misses_the_band_edges_eV": 0.54}}, {"height_ang": -1.59, "segregation_energy_eV": {"r2SCAN": 0.002, "HSE06": -0.088, "PBEsol": 0.107}, "r2SCAN": {"neighbours_ang": "6 Si at 2.589, 3 Si at 2.981, 3 Si at 2.993", "bader_charge_e": 0.8, "moment_muB": 3.74, "gap_on_a_mesh_that_misses_the_band_edges_eV": 0.91}}, {"height_ang": 4.34, "segregation_energy_eV": {"r2SCAN": -0.01, "HSE06": -0.009, "PBEsol": -0.008}, "r2SCAN": {"neighbours_ang": "4 Si at 2.471, 6 Si at 2.746", "bader_charge_e": 0.76, "moment_muB": 3.51, "gap_on_a_mesh_that_misses_the_band_edges_eV": 0.78}}, {"height_ang": 10.63, "segregation_energy_eV": {"r2SCAN": 0.001}, "r2SCAN": {"neighbours_ang": "4 Si at 2.471, 6 Si at 2.745", "bader_charge_e": 0.76, "moment_muB": 3.51, "gap_on_a_mesh_that_misses_the_band_edges_eV": 0.76}}, {"height_ang": 11.41, "role": "the reference", "stands_at_eV": 0.0, "r2SCAN": {"neighbours_ang": "4 Si at 2.471, 6 Si at 2.745", "bader_charge_e": 0.76, "moment_muB": 3.51, "gap_on_a_mesh_that_misses_the_band_edges_eV": 0.76}}], "clean_fault_r2SCAN": {"energy_mJ_per_m2": 54.6, "expansion_along_the_normal_ang": 0.042, "volume_for_each_site_ang3": 20.21}, "perfect_crystal_r2SCAN": {"space_group": "Fd-3m (227)", "unstrained_cell_to_which_the_indices_refer": {"a_ang": 5.444, "b_ang": 5.444, "c_ang": 5.444, "alpha": 90.0, "beta": 90.0, "gamma": 90.0}, "bulk_modulus_at_fixed_shape_and_sites_GPa": 97, "unstrained_gap_eV": 0.77}, "structures_r2SCAN": {"about": "The atoms are those nearest the guest, in Å from it, with z along the fault's normal.", "cell_ang": [[11.55, -6.668, 0.0], [0.0, 13.336, 0.0], [0.0, 0.0, 25.189]], "at_a_height_of_-1.59_ang": ["Cr 0.000 0.000 0.000", "Si 0.000 -2.287 -1.211", "Si 1.980 1.144 -1.211", "Si -1.980 1.144 -1.211", "Si -1.978 1.143 1.223", "Si 0.001 -2.285 1.223", "Si 1.978 1.143 1.223", "Si -1.933 -1.116 -1.975", "Si 0.000 2.233 -1.976", "Si 1.933 -1.116 -1.975", "Si -1.933 -1.116 1.992", "Si 0.000 2.233 1.993", "Si 1.934 -1.116 1.993"], "at_the_reference": ["Cr 0.000 0.000 0.000", "Si -2.017 -1.164 0.826", "Si 0.000 2.329 0.826", "Si 2.017 -1.165 0.826", "Si 0.000 0.000 -2.472", "Si -1.940 -1.120 -1.583", "Si 0.000 2.241 -1.583", "Si 1.941 -1.120 -1.583", "Si -1.938 1.120 1.590", "Si 0.000 -2.239 1.590", "Si 1.939 1.120 1.590"]}, "run_times": ["r²SCAN relaxation of the perfect crystal, in the DFT code (2 atoms): 6 s on 8 vCPUs (AMD EPYC).", "r²SCAN relaxation of a fault, with single points of it and of the perfect crystal, in the DFT code (16 atoms): 24 s on 16 vCPUs (AMD EPYC).", "a search of a guest's sites and forms on the learned potential PET-MAD (192 atoms): 106 s on 16 vCPUs (Intel Xeon).", "r²SCAN runs of the wide cell without a guest, in the DFT code, 2 runs (192 atoms): 30 to 34 s each on 16 vCPUs (AMD EPYC).", "r²SCAN relaxation and single point of a guest at one site, in the DFT code, 11 runs (193 atoms): 312 to 1,235 s each on 16 vCPUs (AMD EPYC, Intel Xeon).", "HSE06 single points on r²SCAN's structures, in the DFT code (193 atoms): 67 s on one H100.", "PBEsol search for the perfect crystal's volume, in the DFT code (2 atoms): 4 s on 8 vCPUs (AMD EPYC).", "PBEsol single points on r²SCAN's structures, in the DFT code, 3 runs (193 atoms): 145 to 441 s each on 16 vCPUs (AMD EPYC, Intel Xeon)."]}